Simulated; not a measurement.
{"material": "Pbam Bi₂Al₄O₉(100) on P4/nmm LaCuOSe(102)", "family": "junctions of semiconductors and insulators", "design": {"substrate": "LaCuOSe", "film": "Bi2Al4O9", "fit": 1}, "method": "One abrupt interface between two stoichiometric slabs in vacuum, at 0 K, with the film strained to the substrate. Indices are on the axes of each space group's standard setting. Each crystal was relaxed beforehand in r²SCAN+rVV10 in VASP. The learned potential PET-MAD ranked its faces and endings, and with D3 chose the arrangement, and but for magnetic metals and some other magnets set the film's thinning and inner displacements and each slab's far face, which DFT holds as they are. r²SCAN+rVV10 in our DFT code (PAW, 480 eV, dipole correction) relaxed up to 6 Å on each side of the interface, and the same atoms of each slab alone, for up to three pairs of endings. The values are those of the pair with the highest work of separation less the cost of its two cuts, which is the potential's less what the bare slabs gain in DFT. Band edges are those of the unstrained bulk crystals in HSE06, plus any spin–orbit shift from r²SCAN in VASP, lined up by the atoms' potentials in each slab's middle, and followed to the interface along any field there.", "check_against_measurements": {"summary": "The valence offsets were compared with published measurements on 103 pairs, whatever face was measured, and the conduction offsets on 40, many of them derived from measured gaps. They were 0.91 and 0.93 eV off (root mean square). Half of the valence offsets were within 0.38 eV, but 19 missed by over 1 eV, and the worst by 3.9 eV. Sorted afterwards, those with a face that is said to be made neutral by a partly filled plane, or with a warning of a field, did no better than predicting no change, and those with a gap of over 6 eV were about 1.2 eV off. The work and the dipole are unchecked. About a fifth of the library was added after this comparison: most of its magnets, ordered alloys and semimetals, every crystal of over 24 atoms, and those with Pr, Nd or a noble gas.", "properties": {"valence offset": {"bar": "missed, with a mean error in a change of 0.92 eV, against a bar of 0.35 and 1.76 for predicting no change", "least_change_taken_as_resolved": "0.95 eV"}, "conduction offset": {"bar": "missed, with a mean error in a change of 0.70 eV, against a bar of 0.35 and 1.42 for predicting no change", "least_change_taken_as_resolved": "0.95 eV"}}}, "warnings": ["Only those faces of Bi₂Al₄O₉ that have small cells were tried, so it may have one of lower energy.", "Nothing tests how far the two crystals would react in time, or whether this interface could be grown. Other faces, endings or oxygen contents can give very different values."], "caution": "Some of these results are doubtful; see the notes after them.", "substrate": {"formula": "LaCuOSe", "space_group": "P4/nmm", "lattice_lengths_A": [4.043, 4.043, 8.748], "face": "(102)", "cells_in_the_ending": 1, "outer_planes_before_relaxing": "CuO, LaSe at 0.6 Å, LaSe at 0.9 Å, CuO at 1.5 Å", "on_the_relaxed_bare_face": "each element's outermost atom lies at a depth of 0.0 Å for O, 0.4 Å for Se, 0.6 Å for Cu and 0.7 Å for La", "hse06_gap_eV": 2.62, "r2scan_rvv10_gap_without_spin_orbit_coupling_eV": 1.82, "spin_orbit_coupling_included": true, "bare_ionisation_energy_eV": 4.48, "bare_electron_affinity_eV": 1.86}, "film": {"formula": "Bi2Al4O9", "space_group": "Pbam", "lattice_lengths_A": [7.695, 8.102, 5.677], "face": "(100)", "cells_in_the_ending": 1, "outer_planes_before_relaxing": "Bi, AlO₄ at 1.5 Å, Al₂O at 2.6 Å", "on_the_relaxed_bare_face": "each element's outermost atom lies at a depth of 0.0 Å for Bi, 1.1 Å for O and 2.1 Å for Al", "note": "The lattice lengths are the unstrained crystal's, and the bare levels the strained film's.", "hse06_gap_eV": 3.86, "r2scan_rvv10_gap_without_spin_orbit_coupling_eV": 3.17, "spin_orbit_coupling_included": true, "bare_ionisation_energy_eV": 5.58, "bare_electron_affinity_eV": 1.72}, "fit": "2 cells of Bi₂Al₄O₉(100) on 2 of LaCuOSe(102), with [010] along [010], in 96.3 Å² and 262 atoms; the film is strained by +4.9% and −0.2% in the plane and −1.5% along its normal", "values": {"valence_offset_eV": -2.31, "conduction_offset_eV": -1.07, "work_of_separation_J_per_m2": 0.49, "shortest_distance_across_A": 2.07, "interface_dipole_eV": -1.21, "alignment": "staggered (type II), with the lower conduction edge in Bi₂Al₄O₉ and the higher valence edge in LaCuOSe"}, "standard_errors": {}, "definitions": {"valence_offset_eV": "The film's valence edge less the substrate's.", "conduction_offset_eV": "The film's conduction edge less the substrate's.", "work_of_separation_J_per_m2": "The energy to part the interface into two relaxed slabs, with the film still strained.", "shortest_distance_across_A": "The shortest distance between an atom of the substrate and one of the film.", "interface_dipole_eV": "How far joining raises the film's levels against the substrate's, from where a common vacuum level puts them."}, "search": ["the learned potential PET-MAD, with D3's dispersion, relaxed 32 placings, and has a work of separation of 0.60 J/m² for this one", "LaCuOSe ends, before relaxing and in one cell of its face, in CuO, LaSe at 0.6 Å, LaSe at 0.9 Å, CuO at 1.5 Å", "Bi₂Al₄O₉ ends, before relaxing and in one cell of its face, in Bi, AlO₄ at 1.5 Å, Al₂O at 2.6 Å"], "other_endings": [], "bonding": "shortest distance across 2.07 Å (Bi–O, the film's atom first); contacts within 1.17 times their covalent radii and 0.7 Å of both atoms' shortest: Bi–O 1.0 per nm² at 2.07 Å, O–La 3.1 per nm² at 2.29–2.93 Å, Bi–Cu 1.0 per nm² at 2.71 Å, Bi–Se 1.0 per nm² at 3.07 Å", "structure": {"cell_A": [[8.085, 0.0, 0.0], [0.0, 11.912, 0.0], [0.0, 0.0, 53.76]], "symbols": "Cu O Se La La Se Cu O Cu O Se La La Se Cu O Cu O Se La La Se Cu O Cu O Se La La Se Cu O Cu O Se La La Se Cu O Cu O Se La La Se Cu O Cu O Se La La Se Cu O Cu O Se La La Se Cu O Cu O Se La La Se Cu O Cu O Se La La Se Cu O Cu O Se La La Se Cu O Cu O Se La La Se Cu O Cu O Se La La Se Cu O Cu O Se La La Se Cu O Bi Al O O O O Al Al O O O O O Al Bi Bi Al O O O O Al Al O O O O O Al Bi Bi Al O O O O Al Al O O O O O Al Bi Bi Al O O O O Al Al O O O O O Al Bi Bi Al O O O O Al Al O O O O O Al Bi Bi Al O O O O Al Al O O O O O Al Bi Bi Al O O O O Al Al O O O O O Al Bi Bi Al O O O O Al Al O O O O O Al Bi Bi Al O O O O Al Al O O O O O Al Bi Bi Al O O O O Al Al O O O O O Al Bi", "substrate_atoms": 112, "positions_from_the_learned_potential_A": [[0.0, 7.51, 7.1], [0.0, 1.4, 6.58], [8.08, 9.9, 6.94], [8.08, 3.62, 7.25], [2.02, 0.49, 7.33], [2.02, 6.24, 7.33], [2.02, 8.87, 8.02], [2.02, 2.75, 8.02], [0.01, 10.06, 9.4], [8.08, 4.1, 9.5], [0.0, 0.61, 9.96], [8.08, 6.41, 10.13], [2.02, 3.21, 10.37], [2.02, 9.0, 10.49], [2.02, 11.44, 10.94], [2.02, 5.49, 10.96], [0.0, 0.94, 12.44], [0.0, 6.89, 12.44], [0.0, 3.39, 12.92], [0.0, 9.17, 13.08], [2.02, 5.99, 13.27], [2.02, 11.77, 13.43], [2.02, 2.31, 13.92], [2.02, 8.26, 13.92], [0.0, 3.68, 15.4], [0.0, 9.64, 15.4], [0.0, 6.13, 15.89], [0.0, 0.0, 16.05], [2.02, 8.73, 16.24], [2.02, 2.6, 16.4], [2.02, 5.05, 16.89], [2.02, 11.01, 16.89], [0.0, 6.42, 18.37], [0.0, 0.47, 18.37], [0.0, 8.88, 18.86], [0.0, 2.75, 19.02], [2.02, 11.47, 19.21], [2.02, 5.34, 19.37], [2.02, 7.8, 19.86], [2.02, 1.84, 19.86], [0.0, 9.08, 21.35], [8.08, 3.24, 21.35], [8.06, 11.56, 21.75], [8.08, 5.45, 22.1], [2.04, 2.34, 22.13], [2.01, 8.0, 22.34], [1.97, 10.51, 22.77], [2.06, 4.55, 22.98], [8.0, 11.6, 24.2], [0.02, 5.8, 24.41], [8.07, 2.27, 24.85], [7.98, 8.17, 24.7], [2.03, 4.91, 25.33], [1.97, 10.51, 25.26], [2.01, 0.92, 24.77], [1.75, 7.25, 26.03], [4.04, 7.51, 7.1], [4.04, 1.4, 6.58], [4.04, 9.9, 6.94], [4.04, 3.62, 7.25], [6.06, 0.49, 7.33], [6.06, 6.24, 7.33], [6.07, 8.87, 8.02], [6.06, 2.75, 8.02], [4.05, 10.06, 9.4], [4.04, 4.1, 9.5], [4.04, 0.61, 9.96], [4.04, 6.41, 10.13], [6.06, 3.21, 10.37], [6.07, 9.0, 10.49], [6.07, 11.44, 10.94], [6.06, 5.49, 10.96], [4.04, 0.94, 12.44], [4.04, 6.89, 12.44], [4.04, 3.39, 12.92], [4.04, 9.17, 13.08], [6.06, 5.99, 13.27], [6.06, 11.77, 13.43], [6.06, 2.31, 13.92], [6.06, 8.26, 13.92], [4.04, 3.68, 15.4], [4.04, 9.64, 15.4], [4.04, 6.13, 15.89], [4.04, 0.0, 16.05], [6.06, 8.73, 16.24], [6.06, 2.6, 16.4], [6.06, 5.05, 16.89], [6.06, 11.01, 16.89], [4.04, 6.42, 18.37], [4.04, 0.47, 18.37], [4.04, 8.88, 18.86], [4.04, 2.75, 19.02], [6.06, 11.47, 19.21], [6.06, 5.34, 19.37], [6.06, 7.8, 19.86], [6.06, 1.84, 19.86], [3.99, 9.14, 21.34], [4.05, 3.28, 21.33], [4.05, 11.57, 21.77], [4.04, 5.52, 22.23], [6.05, 2.33, 22.17], [6.03, 8.02, 22.31], [6.08, 10.45, 22.83], [6.03, 4.58, 22.99], [4.04, 11.26, 24.21], [4.0, 5.92, 24.77], [4.07, 2.34, 24.7], [4.16, 8.21, 26.19], [6.04, 5.04, 25.37], [6.06, 10.59, 25.37], [6.01, 1.03, 25.13], [6.27, 7.27, 25.82], [5.43, 7.31, 47.18], [6.54, 4.33, 45.12], [3.71, 7.31, 46.06], [3.61, 4.33, 45.79], [5.98, 5.84, 45.84], [5.98, 2.82, 45.84], [4.03, 2.87, 44.91], [4.03, 5.8, 44.91], [0.07, 4.34, 44.62], [2.59, 2.88, 43.76], [2.59, 5.78, 43.76], [5.25, 4.33, 43.82], [4.73, 7.31, 43.81], [1.53, 4.33, 43.67], [6.95, 7.31, 43.48], [2.92, 7.31, 42.29], [5.63, 4.33, 42.06], [0.76, 7.31, 42.07], [0.94, 4.33, 41.99], [6.64, 2.84, 41.93], [6.64, 5.82, 41.93], [0.24, 5.74, 40.98], [0.24, 2.92, 40.98], [4.28, 4.34, 40.98], [1.9, 5.82, 40.01], [1.89, 2.86, 40.0], [7.6, 4.33, 39.95], [7.78, 7.3, 39.89], [2.94, 4.34, 39.86], [5.63, 7.32, 39.71], [1.59, 7.32, 38.46], [6.98, 4.34, 38.3], [3.73, 7.3, 38.28], [3.55, 4.33, 38.21], [5.94, 5.81, 38.16], [5.93, 2.86, 38.17], [4.28, 2.92, 37.19], [4.28, 5.74, 37.19], [0.24, 4.33, 37.19], [2.61, 2.85, 36.22], [2.62, 5.8, 36.22], [5.0, 4.34, 36.16], [4.82, 7.32, 36.1], [1.58, 4.33, 36.08], [6.97, 7.3, 35.92], [2.93, 7.3, 34.67], [5.62, 4.33, 34.51], [0.78, 7.32, 34.49], [0.96, 4.34, 34.43], [6.66, 2.85, 34.36], [6.67, 5.8, 34.37], [0.24, 5.74, 33.4], [0.24, 2.92, 33.4], [4.28, 4.34, 33.4], [1.97, 5.77, 32.38], [1.97, 2.84, 32.54], [7.63, 4.35, 32.36], [7.8, 7.31, 32.28], [2.97, 4.27, 32.25], [5.62, 7.34, 32.04], [1.68, 7.39, 31.03], [7.08, 4.49, 30.7], [3.84, 7.28, 30.5], [3.26, 3.95, 30.36], [5.96, 5.88, 30.47], [6.01, 3.04, 30.51], [4.7, 3.29, 29.33], [4.59, 6.2, 29.17], [0.41, 4.64, 29.71], [2.13, 3.31, 27.74], [2.55, 5.98, 28.48], [4.97, 4.67, 28.29], [4.89, 7.71, 28.27], [1.98, 4.4, 29.1], [1.0, 7.42, 27.99], [5.43, 1.36, 47.18], [6.54, 10.29, 45.12], [3.71, 1.36, 46.06], [3.61, 10.29, 45.79], [5.98, 11.8, 45.84], [5.98, 8.78, 45.84], [4.03, 8.83, 44.91], [4.03, 11.75, 44.91], [0.07, 10.29, 44.62], [2.59, 8.84, 43.76], [2.59, 11.74, 43.76], [5.25, 10.29, 43.82], [4.73, 1.35, 43.81], [1.53, 10.29, 43.67], [6.95, 1.35, 43.48], [2.92, 1.36, 42.29], [5.63, 10.29, 42.06], [0.76, 1.36, 42.07], [0.94, 10.29, 41.99], [6.64, 8.8, 41.93], [6.64, 11.78, 41.93], [0.24, 11.7, 40.98], [0.24, 8.88, 40.98], [4.28, 10.29, 40.98], [1.9, 11.77, 40.01], [1.89, 8.82, 40.0], [7.6, 10.28, 39.95], [7.78, 1.34, 39.89], [2.94, 10.3, 39.86], [5.63, 1.37, 39.71], [1.59, 1.37, 38.46], [6.98, 10.29, 38.3], [3.73, 1.34, 38.28], [3.55, 10.29, 38.21], [5.94, 11.77, 38.16], [5.93, 8.82, 38.17], [4.28, 8.88, 37.19], [4.28, 11.7, 37.19], [0.24, 10.28, 37.19], [2.61, 8.81, 36.22], [2.62, 11.76, 36.22], [5.0, 10.29, 36.16], [4.82, 1.37, 36.1], [1.58, 10.28, 36.08], [6.97, 1.35, 35.92], [2.93, 1.34, 34.67], [5.62, 10.29, 34.51], [0.78, 1.37, 34.49], [0.96, 10.29, 34.43], [6.66, 8.81, 34.36], [6.67, 11.76, 34.37], [0.24, 11.7, 33.4], [0.24, 8.88, 33.4], [4.28, 10.29, 33.4], [1.85, 11.71, 32.39], [1.95, 8.77, 32.62], [7.64, 10.28, 32.36], [7.85, 1.39, 32.29], [2.92, 10.27, 32.31], [5.72, 1.43, 32.07], [1.73, 1.37, 30.93], [7.08, 10.26, 30.71], [3.86, 0.84, 30.87], [3.08, 9.89, 30.57], [6.27, 11.86, 30.47], [5.83, 8.99, 30.66], [4.4, 9.0, 29.51], [4.77, 0.11, 29.49], [0.31, 9.79, 29.68], [2.44, 8.93, 28.18], [1.96, 0.06, 28.84], [4.61, 10.55, 28.6], [4.57, 1.67, 28.51], [1.92, 10.28, 29.24], [2.76, 1.33, 27.33]], "relaxed_positions_A": [[0.0, 7.51, 7.1], [0.0, 1.4, 6.58], [8.08, 9.9, 6.94], [8.08, 3.62, 7.25], [2.02, 0.49, 7.33], [2.02, 6.24, 7.33], [2.02, 8.87, 8.02], [2.02, 2.75, 8.02], [0.01, 10.06, 9.4], [8.08, 4.1, 9.5], [0.0, 0.61, 9.96], [8.08, 6.41, 10.13], [2.02, 3.21, 10.37], [2.02, 9.0, 10.49], [2.02, 11.44, 10.94], [2.02, 5.49, 10.96], [0.0, 0.94, 12.44], [0.0, 6.89, 12.44], [0.0, 3.39, 12.92], [0.0, 9.17, 13.08], [2.02, 5.99, 13.27], [2.02, 11.77, 13.43], [2.02, 2.31, 13.92], [2.02, 8.26, 13.92], [0.0, 3.68, 15.4], [0.0, 9.64, 15.4], [0.0, 6.13, 15.89], [0.0, 0.0, 16.05], [2.02, 8.73, 16.24], [2.02, 2.6, 16.4], [2.02, 5.05, 16.89], [2.02, 11.01, 16.89], [0.0, 6.42, 18.37], [0.0, 0.47, 18.37], [0.0, 8.88, 18.86], [0.0, 2.75, 19.02], [2.02, 11.47, 19.21], [2.02, 5.34, 19.37], [2.02, 7.8, 19.86], [2.02, 1.84, 19.86], [-0.0, 9.08, 21.32], [8.08, 3.24, 21.37], [8.07, 11.57, 21.76], [8.09, 5.46, 22.06], [2.04, 2.32, 22.13], [2.02, 8.04, 22.34], [1.99, 10.57, 22.87], [2.08, 4.57, 22.96], [7.98, 11.6, 24.18], [0.04, 5.8, 24.42], [8.1, 2.25, 24.9], [8.0, 8.18, 24.7], [2.05, 4.89, 25.29], [1.99, 10.49, 25.35], [2.0, 0.87, 24.75], [1.77, 7.23, 26.08], [4.04, 7.51, 7.1], [4.04, 1.4, 6.58], [4.04, 9.9, 6.94], [4.04, 3.62, 7.25], [6.06, 0.49, 7.33], [6.06, 6.24, 7.33], [6.07, 8.87, 8.02], [6.06, 2.75, 8.02], [4.05, 10.06, 9.4], [4.04, 4.1, 9.5], [4.04, 0.61, 9.96], [4.04, 6.41, 10.13], [6.06, 3.21, 10.37], [6.07, 9.0, 10.49], [6.07, 11.44, 10.94], [6.06, 5.49, 10.96], [4.04, 0.94, 12.44], [4.04, 6.89, 12.44], [4.04, 3.39, 12.92], [4.04, 9.17, 13.08], [6.06, 5.99, 13.27], [6.06, 11.77, 13.43], [6.06, 2.31, 13.92], [6.06, 8.26, 13.92], [4.04, 3.68, 15.4], [4.04, 9.64, 15.4], [4.04, 6.13, 15.89], [4.04, 0.0, 16.05], [6.06, 8.73, 16.24], [6.06, 2.6, 16.4], [6.06, 5.05, 16.89], [6.06, 11.01, 16.89], [4.04, 6.42, 18.37], [4.04, 0.47, 18.37], [4.04, 8.88, 18.86], [4.04, 2.75, 19.02], [6.06, 11.47, 19.21], [6.06, 5.34, 19.37], [6.06, 7.8, 19.86], [6.06, 1.84, 19.86], [4.0, 9.15, 21.34], [4.06, 3.27, 21.35], [4.05, 11.58, 21.81], [4.06, 5.52, 22.16], [6.06, 2.31, 22.18], [6.04, 8.03, 22.32], [6.05, 10.46, 22.87], [6.03, 4.59, 22.98], [4.07, 11.3, 24.26], [4.03, 5.94, 24.78], [4.06, 2.33, 24.75], [4.2, 8.16, 26.13], [6.07, 5.01, 25.34], [6.09, 10.61, 25.41], [6.02, 1.05, 25.19], [6.32, 7.25, 25.87], [5.41, 7.35, 47.2], [6.51, 4.37, 45.14], [3.69, 7.35, 46.08], [3.59, 4.37, 45.82], [5.96, 5.88, 45.87], [5.96, 2.86, 45.86], [4.01, 2.91, 44.93], [4.01, 5.83, 44.93], [0.05, 4.37, 44.64], [2.57, 2.92, 43.79], [2.57, 5.82, 43.78], [5.23, 4.37, 43.84], [4.71, 7.35, 43.83], [1.5, 4.37, 43.69], [6.92, 7.35, 43.5], [2.89, 7.35, 42.31], [5.61, 4.37, 42.08], [0.74, 7.35, 42.09], [0.92, 4.37, 42.02], [6.61, 2.88, 41.95], [6.62, 5.86, 41.95], [0.22, 5.78, 41.0], [0.21, 2.96, 41.0], [4.26, 4.37, 41.0], [1.88, 5.85, 40.03], [1.87, 2.9, 40.03], [7.57, 4.36, 39.97], [7.75, 7.33, 39.91], [2.92, 4.38, 39.88], [5.6, 7.36, 39.73], [1.56, 7.36, 38.48], [6.96, 4.37, 38.32], [3.71, 7.34, 38.3], [3.53, 4.37, 38.23], [5.92, 5.85, 38.18], [5.91, 2.9, 38.19], [4.25, 2.96, 37.21], [4.26, 5.78, 37.21], [0.21, 4.36, 37.21], [2.59, 2.89, 36.24], [2.6, 5.84, 36.24], [4.98, 4.37, 36.18], [4.8, 7.36, 36.12], [1.55, 4.36, 36.1], [6.95, 7.34, 35.94], [2.91, 7.33, 34.69], [5.6, 4.37, 34.53], [0.76, 7.36, 34.51], [0.94, 4.37, 34.45], [6.63, 2.89, 34.38], [6.64, 5.84, 34.39], [0.22, 5.78, 33.42], [0.21, 2.96, 33.42], [4.26, 4.37, 33.42], [1.94, 5.8, 32.41], [1.96, 2.87, 32.59], [7.61, 4.39, 32.38], [7.78, 7.35, 32.3], [2.94, 4.3, 32.28], [5.59, 7.39, 32.02], [1.66, 7.44, 31.05], [7.05, 4.53, 30.72], [3.81, 7.32, 30.53], [3.22, 3.95, 30.4], [5.92, 5.91, 30.49], [5.98, 3.08, 30.52], [4.67, 3.32, 29.34], [4.53, 6.23, 29.16], [0.37, 4.68, 29.71], [2.11, 3.33, 27.77], [2.55, 6.01, 28.57], [4.94, 4.7, 28.32], [4.86, 7.74, 28.28], [1.96, 4.42, 29.13], [1.02, 7.43, 28.0], [5.41, 1.39, 47.2], [6.51, 10.33, 45.14], [3.69, 1.39, 46.08], [3.59, 10.33, 45.82], [5.96, 11.83, 45.87], [5.96, 8.82, 45.86], [4.01, 8.87, 44.93], [4.01, 11.79, 44.93], [0.05, 10.33, 44.64], [2.57, 8.88, 43.79], [2.57, 11.77, 43.78], [5.23, 10.33, 43.84], [4.71, 1.39, 43.83], [1.5, 10.33, 43.69], [6.92, 1.39, 43.5], [2.89, 1.39, 42.31], [5.61, 10.33, 42.08], [0.74, 1.39, 42.09], [0.92, 10.33, 42.02], [6.61, 8.83, 41.95], [6.62, 11.81, 41.95], [0.22, 11.73, 41.0], [0.21, 8.92, 41.0], [4.26, 10.33, 41.0], [1.88, 11.81, 40.03], [1.87, 8.86, 40.03], [7.57, 10.32, 39.97], [7.75, 1.38, 39.91], [2.92, 10.33, 39.88], [5.6, 1.4, 39.73], [1.56, 1.4, 38.48], [6.96, 10.33, 38.32], [3.71, 1.38, 38.3], [3.53, 10.32, 38.23], [5.92, 11.81, 38.18], [5.91, 8.85, 38.19], [4.25, 8.92, 37.21], [4.26, 11.74, 37.21], [0.21, 10.32, 37.21], [2.59, 8.84, 36.24], [2.6, 11.79, 36.24], [4.98, 10.33, 36.18], [4.8, 1.41, 36.12], [1.55, 10.32, 36.1], [6.95, 1.38, 35.94], [2.91, 1.38, 34.69], [5.6, 10.32, 34.53], [0.76, 1.4, 34.51], [0.94, 10.33, 34.45], [6.63, 8.85, 34.38], [6.64, 11.8, 34.39], [0.22, 11.73, 33.42], [0.21, 8.92, 33.42], [4.26, 10.33, 33.42], [1.83, 11.75, 32.43], [1.94, 8.79, 32.65], [7.61, 10.32, 32.39], [7.83, 1.42, 32.31], [2.9, 10.31, 32.33], [5.7, 1.48, 32.06], [1.72, 1.39, 30.94], [7.04, 10.3, 30.73], [3.83, 0.85, 30.9], [3.04, 9.91, 30.59], [6.24, 11.9, 30.49], [5.78, 9.04, 30.66], [4.34, 9.04, 29.48], [4.74, 0.15, 29.5], [0.28, 9.81, 29.72], [2.44, 8.94, 28.26], [1.9, 0.1, 28.91], [4.57, 10.6, 28.62], [4.52, 1.71, 28.54], [1.87, 10.31, 29.26], [2.7, 1.35, 27.32]], "largest_force_eV_per_A": 0.069}, "notes_on_the_results": {"warnings": ["The joined cell has rearranged, moving an atom of Bi in Bi₂Al₄O₉ by 2.1 Å, and another search could end elsewhere.", "The crystals have begun to react or mix, and the values include that. These atoms have lost at least half of their shortest bonds to their own crystal, and are bonded to the other: 1 O of Bi₂Al₄O₉ (from Al to La)."]}, "run_times": ["structure search with the learned potential PET-MAD and D3 (262 atoms): 1,289 s on 16 vCPUs (AMD EPYC).", "r²SCAN+rVV10 potentials and edges of a bulk crystal in our DFT code, 2 runs (8 to 30 atoms): 5 to 7 s each on 16 vCPUs (AMD EPYC).", "HSE06 band edges of a bulk crystal in our DFT code (8 atoms): 14 s on 16 vCPUs (Intel Xeon).", "HSE06 band edges of a bulk crystal in our DFT code (30 atoms): 16 s on 60 vCPUs (AMD EPYC).", "r²SCAN+rVV10 relaxation of a slab in our DFT code, 3 runs (112 to 262 atoms): 127 to 2,476 s each on 16 vCPUs (Intel Xeon).", "r²SCAN+rVV10 single point of a slab in our DFT code, 3 runs (112 to 262 atoms): 131 to 1,107 s each on 16 vCPUs (Intel Xeon)."]}